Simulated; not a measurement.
{"material": "Pm-3n Nb₃Te(100) on Cm AlGa₃N₄(010) [wurtzite (11-20)]", "family": "metals on semiconductors and insulators", "design": {"substrate": "AlGa3N4", "film": "Nb3Te", "fit": 1}, "method": "One abrupt interface between two stoichiometric slabs in vacuum, at 0 K, with the film strained to the substrate. Indices are on the axes of each space group's standard setting. Each crystal was relaxed beforehand in r²SCAN+rVV10 in VASP. The learned potential PET-MAD ranked its faces and endings, and with D3 chose the arrangement, and but for magnetic metals and some other magnets set the film's thinning and inner displacements and each slab's far face, which DFT holds as they are. r²SCAN+rVV10 in our DFT code (PAW, 480 eV, dipole correction) relaxed up to 6 Å on each side of the interface, and the same atoms of each slab alone, for up to three pairs of endings. The values are those of the pair with the highest work of separation less the cost of its two cuts, which is the potential's less what the bare slabs gain in DFT. Band edges are those of the unstrained bulk crystals in HSE06, plus any spin–orbit shift from r²SCAN in VASP, lined up by the atoms' potentials in each slab's middle, and followed to the interface along any field there.", "check_against_measurements": {"summary": "The barriers were compared with published measurements on 249 pairs, whatever face was measured and with a pair's two barriers related by its measured gap, and were 0.45 eV off for electrons and 0.53 for holes (root mean square), with the largest misses on wide gaps. Their differences between two substrates under one metal beat predicting none, though for electrons only narrowly without the gaps of over 5 eV, but those between two metals on one substrate didn't: they were 0.44 eV off against 0.38, though 70% of those measured at 0.2 eV or more had the right sign. The works were compared with those of 62 pairs, mostly from liquid drops on ceramics or glass and then raised by 28% (the median by which the solid metals' calculated surface energies exceed their liquids' measured surface tensions), and were 0.76 J/m² too high on average, most of all on nitrides, SiC and diamond, and their differences were worse than predicting none (1.04 against 0.54 J/m²). The dipole is unchecked. Where two metals' barriers were calculated to differ by 0.65 eV or more, the measured difference was typically a third of that, so a ranking of metals is the calculation's, and may not hold in real contacts. The 25 electron barriers that were calculated at 0.6 eV or less, with 1.5 eV or more for holes, were 0.5 eV too low on average. About a fifth of the library was added after this comparison: most of its magnets, ordered alloys and semimetals, every crystal of over 24 atoms, and those with Pr, Nd or a noble gas. Eleven electron barriers with those metals, seven of them Cr's, were then 0.77 eV off, or 0.43 without Cr on BN, which was 2.2 eV too low. Three more were stopped unfinished.", "properties": {"electron barrier": {"bar": "missed, with an error in a change of substrate of 0.63 eV, against a bar of 0.40 and 1.31 for predicting no change", "least_change_taken_as_resolved": "0.65 eV"}, "hole barrier": {"bar": "missed, with an error in a change of substrate of 0.80 eV, against a bar of 0.40 and 1.71 for predicting no change", "least_change_taken_as_resolved": "0.8 eV"}}, "failed": {"a barrier's change between two metals on one substrate": "an error of 0.44 eV, against a bar of 0.40 and 0.38 for predicting no change", "work of separation": "an error in a change of 1.04 J/m², against a bar of 0.45 and 0.54 for predicting no change"}}, "known_limit": "Against measurements of liquid metals on crystals with a gap, this method's works of separation did worse than predicting no change. They are those of ideal, clean faces, and can be many times the measured ones, above all on diamond, SiC and nitrides. Our DFT code often warns that a k-mesh, which is shifted off Γ, lacks the crystal's symmetry. For 107 bulk crystals with that warning, the HSE06 gaps were within 0.1 eV of VASP's. Its effect on the slabs is untested.", "warnings": ["AlGa₃N₄ is a small ordered cell, which stands for a crystal whose mixed atoms are usually disordered. Its gap and band edges may differ from a random one's by a few tenths of an eV.", "Nothing tests how far the two crystals would react in time, or whether this interface could be grown. Other faces, endings or oxygen contents can give very different values."], "substrate": {"formula": "AlGa3N4", "space_group": "Cm", "lattice_lengths_A": [11.642, 3.161, 5.475], "face": "(010)", "cells_in_the_ending": 1, "outer_planes_before_relaxing": "AlGa₃N₄, AlGa₃N₄ at 1.6 Å", "on_the_relaxed_bare_face": "each element's outermost atom lies at a depth of 0.0 Å for N, 0.2 Å for Ga and 0.3 Å for Al", "hse06_gap_eV": 3.73, "r2scan_rvv10_gap_without_spin_orbit_coupling_eV": 2.87, "spin_orbit_coupling_included": true, "bare_ionisation_energy_eV": 6.68, "bare_electron_affinity_eV": 2.95}, "film": {"formula": "Nb3Te", "space_group": "Pm-3n", "lattice_lengths_A": [5.254, 5.254, 5.254], "face": "(100)", "cells_in_the_ending": 1, "outer_planes_before_relaxing": "Nb, Nb₂Te at 1.3 Å, Nb at 2.6 Å", "on_the_relaxed_bare_face": "each element's outermost atom lies at a depth of 0.0 Å for Nb and 0.9 Å for Te", "note": "The lattice lengths are the unstrained crystal's, and the bare levels the strained film's.", "bare_work_function_eV": 3.73}, "fit": "2 cells of Nb₃Te(100) on 1 of AlGa₃N₄(010), with [010] along [001], in 56.3 Å² and 136 atoms; the film is strained by +4.2% and −2.2% in the plane and −0.2% along its normal", "values": {"electron_barrier_eV": 1.48, "hole_barrier_eV": 2.25, "work_of_separation_J_per_m2": 2.91, "shortest_distance_across_A": 1.96, "interface_dipole_eV": -0.7}, "standard_errors": {}, "definitions": {"electron_barrier_eV": "The substrate's conduction edge less the Fermi level.", "hole_barrier_eV": "The Fermi level less the substrate's valence edge.", "work_of_separation_J_per_m2": "The energy to part the interface into two relaxed slabs, with the film still strained.", "shortest_distance_across_A": "The shortest distance between an atom of the substrate and one of the film.", "interface_dipole_eV": "How far joining raises the film's levels against the substrate's, from where a common vacuum level puts them."}, "search": ["the learned potential PET-MAD, with D3's dispersion, relaxed 32 placings of 2 pairs of endings, and has a work of separation of 2.98 J/m² for this one", "AlGa₃N₄ ends, before relaxing and in one cell of its face, in AlGa₃N₄, AlGa₃N₄ at 1.6 Å", "Nb₃Te ends, before relaxing and in one cell of its face, in Nb, Nb₂Te at 1.3 Å, Nb at 2.6 Å", "AlGa₃N₄'s indices are on its ordered cell's axes, and its (010) is the (11-20) face of its parent wurtzite"], "other_endings": ["in the same DFT with Nb₃Te ending in Nb₂Te, Nb at 1.3 Å, Nb₂Te at 2.6 Å, which ranks 1.01 J/m² behind: electron barrier 1.05 eV, hole barrier 2.68 eV, dipole −0.15 eV and work of separation 2.02 J/m², with a bare work function of 3.85 eV for Nb₃Te and Nb–N nearest across (its joined cell's furthest atom, of Nb, moved 0.39 Å)"], "bonding": "shortest distance across 1.96 Å (Nb–N, the film's atom first); contacts within 1.17 times their covalent radii and 0.7 Å of both atoms' shortest: Nb–N 7.1 per nm² at 1.96–2.06 Å, Nb–Ga 3.6 per nm² at 2.74–2.82 Å, Nb–Al 1.8 per nm² at 2.97 Å", "structure": {"cell_A": [[5.475, 0.0, 0.0], [0.001, 10.274, 0.0], [0.0, 0.0, 44.8]], "symbols": "Ga Ga Ga Al N N N N Ga Ga Ga Al N N N N Ga Ga Ga Al N N N N Ga Ga Ga Al N N N N Ga Ga Ga Al N N N N Ga Ga Ga Al N N N N Ga Ga Ga Al N N N N Ga Ga Ga Al N N N N Ga Ga Ga Al N N N N Ga Ga Ga Al N N N N Ga Ga Ga Al N N N N Ga Ga Ga Al N N N N Nb Nb Te Nb Nb Nb Te Nb Nb Nb Te Nb Nb Nb Te Nb Nb Nb Te Nb Nb Nb Te Nb Nb Nb Te Nb Nb Nb Te Nb Nb Nb Te Nb Nb Nb Te Nb", "substrate_atoms": 96, "positions_from_the_learned_potential_A": [[2.54, 5.03, 7.14], [1.08, 2.45, 7.15], [2.56, 10.17, 7.14], [1.09, 7.61, 7.17], [2.76, 3.22, 6.99], [0.88, 0.65, 6.89], [2.71, 8.36, 6.94], [0.9, 5.85, 6.93], [5.45, 0.0, 8.45], [3.67, 7.72, 8.47], [5.46, 5.15, 8.46], [3.66, 2.59, 8.49], [0.04, 8.32, 8.52], [3.65, 5.78, 8.5], [5.44, 3.2, 8.5], [3.65, 0.69, 8.49], [2.73, 5.14, 10.11], [0.92, 2.58, 10.11], [2.74, 0.01, 10.11], [0.92, 7.72, 10.11], [2.78, 3.17, 10.09], [0.9, 0.63, 10.08], [2.71, 8.34, 10.09], [0.91, 5.81, 10.08], [5.48, 10.27, 11.67], [3.65, 7.72, 11.67], [0.01, 5.16, 11.67], [3.65, 2.59, 11.67], [0.04, 8.31, 11.67], [3.65, 5.77, 11.67], [5.44, 3.21, 11.67], [3.66, 0.69, 11.67], [2.74, 5.14, 13.25], [0.91, 2.58, 13.25], [2.75, 0.02, 13.25], [0.92, 7.72, 13.25], [2.78, 3.17, 13.25], [0.91, 0.64, 13.25], [2.7, 8.34, 13.25], [0.92, 5.83, 13.25], [5.48, 10.27, 14.83], [3.65, 7.72, 14.83], [0.01, 5.16, 14.83], [3.65, 2.59, 14.83], [0.04, 8.31, 14.83], [3.65, 5.77, 14.83], [5.44, 3.21, 14.83], [3.66, 0.69, 14.83], [2.74, 5.14, 16.41], [0.91, 2.58, 16.41], [2.75, 0.02, 16.41], [0.92, 7.72, 16.41], [2.78, 3.17, 16.41], [0.91, 0.64, 16.41], [2.7, 8.34, 16.41], [0.92, 5.83, 16.41], [5.48, 10.27, 17.99], [3.65, 7.72, 17.99], [0.01, 5.16, 17.99], [3.65, 2.59, 17.99], [0.04, 8.31, 17.99], [3.65, 5.77, 17.99], [5.44, 3.21, 17.99], [3.66, 0.69, 17.99], [2.74, 5.14, 19.56], [0.92, 2.58, 19.55], [2.75, 0.02, 19.56], [0.92, 7.72, 19.55], [2.78, 3.18, 19.58], [0.92, 0.64, 19.56], [2.71, 8.34, 19.59], [0.93, 5.83, 19.57], [5.47, 10.27, 21.12], [3.67, 7.72, 21.17], [0.0, 5.15, 21.12], [3.66, 2.58, 21.15], [0.05, 8.32, 21.13], [3.65, 5.78, 21.15], [5.44, 3.21, 21.13], [3.65, 0.68, 21.16], [2.73, 5.15, 22.71], [0.93, 2.58, 22.67], [2.74, 0.01, 22.71], [0.93, 7.72, 22.68], [2.77, 3.2, 22.73], [0.91, 0.65, 22.68], [2.72, 8.34, 22.79], [0.92, 5.83, 22.69], [0.05, 0.14, 24.32], [3.53, 7.83, 24.51], [0.07, 5.25, 24.32], [3.58, 2.66, 24.36], [5.47, 8.31, 24.21], [3.65, 5.76, 24.33], [5.4, 3.18, 24.23], [3.63, 0.72, 24.31], [3.26, 3.18, 37.53], [0.62, 3.19, 37.53], [4.68, 0.62, 37.91], [1.95, 0.62, 36.57], [4.68, 1.91, 35.17], [4.68, 9.6, 35.17], [1.94, 3.19, 35.06], [1.94, 0.62, 33.85], [3.31, 3.19, 32.53], [0.58, 3.19, 32.53], [4.68, 0.62, 32.53], [1.96, 0.62, 31.22], [4.65, 1.91, 29.98], [4.65, 9.6, 29.98], [1.91, 3.19, 29.86], [2.08, 0.62, 28.56], [3.42, 3.18, 27.37], [0.66, 3.08, 26.05], [4.9, 0.59, 27.42], [2.33, 0.51, 25.89], [3.26, 8.32, 37.53], [0.62, 8.33, 37.53], [4.68, 5.75, 37.91], [1.95, 5.75, 36.57], [4.68, 7.05, 35.17], [4.68, 4.47, 35.17], [1.94, 8.33, 35.06], [1.94, 5.76, 33.85], [3.31, 8.33, 32.53], [0.58, 8.33, 32.53], [4.68, 5.76, 32.53], [1.96, 5.76, 31.22], [4.65, 7.05, 29.98], [4.65, 4.46, 29.98], [1.9, 8.33, 29.86], [2.09, 5.76, 28.56], [3.4, 8.31, 27.35], [0.58, 8.27, 26.06], [4.92, 5.73, 27.42], [2.36, 5.57, 25.88]], "relaxed_positions_A": [[2.54, 5.03, 7.14], [1.08, 2.45, 7.15], [2.56, 10.17, 7.14], [1.09, 7.61, 7.17], [2.76, 3.22, 6.99], [0.88, 0.65, 6.89], [2.71, 8.36, 6.94], [0.9, 5.85, 6.93], [5.45, 0.0, 8.45], [3.67, 7.72, 8.47], [5.46, 5.15, 8.46], [3.66, 2.59, 8.49], [0.04, 8.32, 8.52], [3.65, 5.78, 8.5], [5.44, 3.2, 8.5], [3.65, 0.69, 8.49], [2.73, 5.14, 10.11], [0.92, 2.58, 10.11], [2.74, 0.01, 10.11], [0.92, 7.72, 10.11], [2.78, 3.17, 10.09], [0.9, 0.63, 10.08], [2.71, 8.34, 10.09], [0.91, 5.81, 10.08], [5.48, 10.27, 11.67], [3.65, 7.72, 11.67], [0.01, 5.16, 11.67], [3.65, 2.59, 11.67], [0.04, 8.31, 11.67], [3.65, 5.77, 11.67], [5.44, 3.21, 11.67], [3.66, 0.69, 11.67], [2.74, 5.14, 13.25], [0.91, 2.58, 13.25], [2.75, 0.02, 13.25], [0.92, 7.72, 13.25], [2.78, 3.17, 13.25], [0.91, 0.64, 13.25], [2.7, 8.34, 13.25], [0.92, 5.83, 13.25], [5.48, 10.27, 14.83], [3.65, 7.72, 14.83], [0.01, 5.16, 14.83], [3.65, 2.59, 14.83], [0.04, 8.31, 14.83], [3.65, 5.77, 14.83], [5.44, 3.21, 14.83], [3.66, 0.69, 14.83], [2.74, 5.14, 16.41], [0.91, 2.58, 16.41], [2.75, 0.02, 16.41], [0.92, 7.72, 16.41], [2.78, 3.17, 16.41], [0.91, 0.64, 16.41], [2.7, 8.34, 16.41], [0.92, 5.83, 16.41], [5.48, 10.27, 17.99], [3.65, 7.72, 17.99], [0.01, 5.16, 17.99], [3.65, 2.59, 17.99], [0.04, 8.31, 17.99], [3.65, 5.77, 17.99], [5.44, 3.21, 17.99], [3.66, 0.69, 17.99], [2.74, 5.14, 19.57], [0.92, 2.58, 19.56], [2.75, 0.02, 19.57], [0.92, 7.72, 19.57], [2.78, 3.18, 19.58], [0.92, 0.64, 19.56], [2.71, 8.34, 19.59], [0.92, 5.82, 19.56], [5.47, 10.27, 21.13], [3.66, 7.72, 21.19], [0.0, 5.16, 21.13], [3.66, 2.59, 21.16], [0.05, 8.32, 21.14], [3.65, 5.78, 21.15], [5.45, 3.21, 21.14], [3.66, 0.69, 21.15], [2.74, 5.14, 22.72], [0.94, 2.59, 22.7], [2.74, 0.01, 22.72], [0.93, 7.73, 22.7], [2.79, 3.2, 22.74], [0.92, 0.66, 22.68], [2.72, 8.35, 22.78], [0.92, 5.84, 22.68], [0.06, 0.15, 24.35], [3.53, 7.84, 24.52], [0.07, 5.28, 24.34], [3.61, 2.66, 24.39], [5.48, 8.33, 24.22], [3.63, 5.77, 24.32], [5.43, 3.2, 24.25], [3.63, 0.72, 24.3], [3.2, 3.12, 37.51], [0.56, 3.13, 37.5], [4.62, 0.55, 37.89], [1.88, 0.56, 36.54], [4.61, 1.85, 35.15], [4.62, 9.54, 35.14], [1.88, 3.13, 35.03], [1.88, 0.56, 33.82], [3.24, 3.13, 32.5], [0.51, 3.13, 32.5], [4.61, 0.56, 32.5], [1.89, 0.55, 31.21], [4.61, 1.86, 29.95], [4.61, 9.52, 29.96], [1.84, 3.12, 29.85], [2.05, 0.56, 28.52], [3.31, 3.09, 27.32], [0.5, 3.09, 26.15], [4.85, 0.52, 27.39], [2.31, 0.51, 25.87], [3.2, 8.26, 37.51], [0.56, 8.26, 37.5], [4.62, 5.69, 37.89], [1.88, 5.69, 36.54], [4.61, 6.98, 35.15], [4.62, 4.41, 35.14], [1.88, 8.26, 35.03], [1.88, 5.7, 33.82], [3.24, 8.27, 32.5], [0.51, 8.26, 32.5], [4.62, 5.7, 32.5], [1.89, 5.69, 31.21], [4.61, 7.0, 29.95], [4.61, 4.39, 29.96], [1.84, 8.26, 29.85], [2.05, 5.69, 28.52], [3.29, 8.23, 27.3], [0.48, 8.23, 26.12], [4.86, 5.67, 27.4], [2.32, 5.63, 25.86]], "largest_force_eV_per_A": 0.026}, "run_times": ["structure search with the learned potential PET-MAD and D3 (136 atoms): 403 s on 16 vCPUs (AMD EPYC).", "r²SCAN+rVV10 potentials and edges of a bulk crystal in our DFT code (8 atoms): 8 s on 16 vCPUs (Intel Xeon).", "HSE06 band edges of a bulk crystal in our DFT code (8 atoms): 14 s on 16 vCPUs (Intel Xeon).", "r²SCAN+rVV10 relaxation of a slab in our DFT code, 5 runs (40 to 136 atoms): 81 to 1,428 s each on 16 vCPUs (Intel Xeon).", "r²SCAN+rVV10 single point of a slab in our DFT code, 5 runs (40 to 136 atoms): 62 to 587 s each on 16 vCPUs (Intel Xeon)."]}